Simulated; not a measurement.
{"formula": "K2RuOF4", "space_group": "Pbam", "property": "effective masses", "method": {"name": "r²SCAN without spin–orbit coupling or phonons, as the bare bands' conductivity masses, averaged over each edge's carriers at 300 K", "program": "The DFT code and BoltzTraP2 26.3.1", "known_error": "We have no test on magnets or on bands as narrow as its holes', whose masses depend strongly on the functional, and whose real carriers often hop as small polarons."}, "notes": ["A carrier's mass is the harmonic mean over directions.", "The distance to the next band is the least at one k-point, among the states within 0.1 eV of the edge.", "The moments are held in their order, which a real crystal may have lost at 300 K. Another order, even of nearly the same energy, can halve or double a heavy mass.", "Values are capped at 50 mₑ. A heavier mass is only rough, and the interpolation's noise can make it far too light.", "The remaining notes are on the crystal's structure and ground state.", "r²SCAN can choose the wrong magnetic order, or give one to a crystal that really has none."], "caution": "Some of these results are doubtful; see the notes after them.", "structure": {"cell": {"a": 6.397, "b": 10.439, "c": 3.654}, "sites": [["K", "4g", 0.0786, 0.3439, 0], ["Ru", "2b", 0, 0, 0.5], ["O", "2a", 0, 0, 0], ["F", "4h", 0.0935, 0.8163, 0.5], ["F", "4h", 0.1961, 0.5437, 0.5]], "relaxed_in": "r²SCAN", "starting_structure": "a guess, made by putting other elements into another crystal's structure, and relaxing or resizing it with learned potentials"}, "values": {"electron_mass_mₑ": 0.66, "electron_masses_by_direction_mₑ": {"along c": 0.22, "along b": "over 50", "along a": "over 50"}, "electron_density_of_states_mass_mₑ": 8.2, "effective_density_of_conduction_states_at_300_K_per_cm3": 5.9e+20, "distance_to_the_next_conduction_band_of_its_spin_eV": 0.0, "hole_mass_mₑ": "over 50", "hole_masses_by_direction_mₑ": {"along a": "over 50", "along c": "over 50", "along b": "over 50"}, "hole_density_of_states_mass_mₑ": 32, "effective_density_of_valence_states_at_300_K_per_cm3": 4.6e+21, "distance_to_the_next_valence_band_of_its_spin_eV": 0.0}, "ground_state": {"method": "r²SCAN", "program": "dft", "energy_above_hull_meV_per_atom": 0, "magnetic_order": "antiferromagnetic"}, "notes_on_the_results": {"notes": ["Electrons: 0.22 mₑ along c, 720 along b and 4000 along a, with a harmonic mean of 0.66. Their density-of-states mass, with all bands and valleys, is 8.21 mₑ. At the edge's own wavevector, the next band of its spin lies 0.01 eV higher. Among the states within 0.1 eV of the edge, that vertical distance falls to zero.", "Holes: 220 mₑ along a, 250 along c and 510 along b, with a harmonic mean of 280. Their density-of-states mass, with all bands and valleys, is 32.2 mₑ. At the edge's own wavevector, the next band of its spin lies 0.02 eV lower. Among the states within 0.1 eV of the edge, that vertical distance falls to zero.", "The gap of these bands, 1.03 eV, is well under HSE06's, 2.68, so a light band's mass is probably too light.", "The magnetic cell is twice as large as the crystal's primitive cell. That folds the bands, so the next band can be the same one, brought from another wavevector.", "The remaining notes are on the crystal's structure and ground state.", "Without a U, the gap in r²SCAN of a compound with moments on an open d shell can be several times too narrow.", "The ground state leaves out spin–orbit coupling, which is strong on Ru, and can change or remove the moments, and with them the order and any gap."]}, "run_times": {"this_property": ["r²SCAN single point with band energies, 7 runs (32 atoms, 108 k-points, spin-polarised): from 67 s (bands at 28 k-points) to 7.6 min (bands at 320 k-points) on 16 vCPUs, summing to 23 min.", "BoltzTraP2, band interpolation and Boltzmann transport (32 atoms, 24 bands, 619 irreducible k-points): 24 s on 4 vCPUs (AMD EPYC).", "Together these used 6.2 vCPU-hours."]}}